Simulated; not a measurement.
{"property": "wetting of a surface by a metal: the energies of its first pseudomorphic layers", "metal": "Ti", "substrate": "W(110)", "series": ["Whole layers on W(110), by the metal", "Whole layers of Ti, by the substrate"], "slab": "The slab was cut from the bulk crystal, and its lowest 2 atoms are held. Its cell has 8 atoms.", "method": "Plane-wave PAW DFT, with a dipole correction, a 17×15 k-mesh and 0.15 eV of Gaussian smearing, from which the energies are extrapolated to none. r²SCAN+rVV10 (cutoff 450 eV) chose the structures. PBEsol (420 eV), rev-vdW-DF2 (420 eV) and RPBE (420 eV) relaxed those again wherever they give a value, with no wider search. Each of these has its own lattice constant. In the DFT code each final energy had a search for lower electronic states with collinear spins, which doesn't try every magnetic order. There is no spin–orbit, zero-point or thermal term, and no vibrations were calculated. The free atom is in each method's lowest state, which needn't be the real atom's.", "search": "Each layer has one atom in the face's smallest cell. It was relaxed from each deep hollow of the best stack so far. Each method then relaxed the best again from a shifted start with no symmetry, while the other places may be saddles. The buried layer began as the first, with its atom and the substrate's top one swapped. The face's smallest cell allows nothing with a longer period, such as a slightly denser or looser layer, a dislocation, a ripple, or an alloy or antiferromagnetic order within a layer, any of which could lie lower. The clean face is unreconstructed too, which favours wetting where the real one reconstructs.", "definitions": "A layer's energy is the best stack's with it less the best without it, for each atom, over the unstrained bulk metal. If the first is negative, a whole layer is lower than large islands on this bare surface, so the metal wets it in equilibrium. If it's positive, this pseudomorphic layer alone doesn't wet.", "known_errors": "This method missed our own mark against measurements. In r²SCAN+rVV10 the first layer's sign gave the observed growth in 29 of 35 pairs, and wrongly said 'wets' in 1 and 'does not wet' in 5, while guessing that metals alone are wetted gets 29. Most of the latter misses are cobalt's. Real growth needn't be in equilibrium, and no nitride or carbide was among those pairs. On twelve of their own faces, metals' layers, which should be zero, were within 0.04 eV of it (about 1% of their cohesive energies). The smallest cell can hold a layer that isn't stable. Growing a stack layer by layer can miss a lower one. ", "layers'_energies_over_the_bulk_metal_eV": {"layer 1": {"r²SCAN+rVV10": -0.75, "PBEsol": -0.71, "rev-vdW-DF2": -0.69, "RPBE": -0.63}, "layer 2": {"r²SCAN+rVV10": 0.04, "PBEsol": 0.07, "rev-vdW-DF2": 0.06, "RPBE": 0.09}, "layer 3": {"r²SCAN+rVV10": 0.09, "PBEsol": 0.06, "rev-vdW-DF2": 0.07, "RPBE": 0.09}}, "agreement_on_the_sign": {"layer 1": "all 4 methods agree", "layer 2": "too close to tell, as a value is within 0.04 eV of zero", "layer 3": "all 4 methods agree"}, "first_layer's_change_of_the_surface_energy_J_per_m2": {"r²SCAN+rVV10": -1.7, "PBEsol": -1.62, "rev-vdW-DF2": -1.55, "RPBE": -1.39}, "first_layer's_binding_against_free_atoms_eV": {"r²SCAN+rVV10": 5.63, "PBEsol": 6.54, "rev-vdW-DF2": 6.07, "RPBE": 5.44}, "first_layer_buried_under_the_substrate's_top_layer_over_lying_on_it_eV": {"r²SCAN+rVV10": 0.52, "PBEsol": 0.43, "rev-vdW-DF2": 0.39, "RPBE": 0.41}, "free_atom's_unpaired_electrons": {"r²SCAN+rVV10": 4.0, "PBEsol": 4.0, "rev-vdW-DF2": 3.5, "RPBE": 3.7}, "bulk_metal_cohesive_energy_eV": {"r²SCAN+rVV10": 4.87, "PBEsol": 5.82, "rev-vdW-DF2": 5.38, "RPBE": 4.81}, "in_r²SCAN+rVV10": {"surface_cell_ang": [[2.738, 0.0], [1.825, 2.581]], "bulk_metal": "hcp, with a = 2.928 Å and c = 4.625 Å", "principal_strains_of_the_layers_percent": {"against its own hcp (0001)": [8.0, -11.8], "against bcc (110) at the same volume per atom": [-2.7, -2.7]}, "clean_slab": {"work_function_eV": 4.96}, "with 1 layer": {"neighbours_beneath_from_the_first_layer_up": ["2 W at 2.70 Å and 2 W at 3.13 Å, and straight above W at a depth of 4.41 Å"], "bader_charges_from_the_first_layer_up_e": [0.51], "Hirshfeld_moments_from_the_first_layer_up_muB": [1.13], "top_layer's_d_band_centre_within_-10_to_8_eV_of_the_Fermi_level_eV": 1.4, "work_function_eV": 4.1, "atoms_ang": ["W 0.000 0.000 2.000", "W 0.913 1.291 4.236", "W 0.001 -0.001 6.475", "W 0.914 1.289 8.710", "W 0.002 -0.002 10.948", "W 0.915 1.288 13.183", "W 0.003 -0.003 15.411", "W 0.916 1.288 17.637", "Ti 1.828 2.578 19.822"]}, "with 2 layers": {"neighbours_beneath_from_the_first_layer_up": ["1 W at 2.78 Å, 1 W at 2.79 Å, 1 W at 3.20 Å and 1 W at 3.21 Å, and straight above W at a depth of 4.52 Å", "2 Ti at 2.77 Å and 1 Ti at 2.91 Å"], "Hirshfeld_moments_from_the_first_layer_up_muB": [-0.44, 1.32], "top_layer's_d_band_centre_within_-10_to_8_eV_of_the_Fermi_level_eV": 1.44, "work_function_eV": 4.25, "atoms_ang": ["W 0.000 0.000 2.000", "W 0.913 1.291 4.236", "W 0.000 0.000 6.475", "W 0.914 1.290 8.709", "W 0.002 -0.001 10.949", "W 0.916 1.290 13.184", "W 0.004 0.000 15.414", "W 0.920 1.292 17.636", "Ti 1.828 2.591 19.931", "Ti 3.049 3.665 22.171"]}, "with 3 layers": {"neighbours_beneath_from_the_first_layer_up": ["2 W at 2.76 Å, 1 W at 3.17 Å and 1 W at 3.18 Å, and straight above W at a depth of 4.48 Å", "2 Ti at 2.95 Å and 1 Ti at 3.15 Å", "2 Ti at 2.76 Å and 1 Ti at 2.95 Å, and straight above Ti at a depth of 4.71 Å"], "Hirshfeld_moments_from_the_first_layer_up_muB": [0.6, -0.6, 1.55], "top_layer's_d_band_centre_within_-10_to_8_eV_of_the_Fermi_level_eV": 1.37, "work_function_eV": 4.16, "atoms_ang": ["W 0.000 0.000 2.000", "W 0.913 1.291 4.236", "W 0.000 0.001 6.476", "W 0.913 1.292 8.710", "W 0.001 0.002 10.950", "W 0.914 1.294 13.184", "W 0.002 0.003 15.414", "W 0.914 1.296 17.640", "Ti 1.824 2.590 19.898", "Ti 2.508 4.044 22.372", "Ti 3.673 5.157 24.608"]}, "with the buried layer": {"top_atoms_ang": ["W 0.912 1.292 13.178", "W 0.000 0.002 15.396", "Ti 0.913 1.294 17.660", "W 1.825 2.585 19.824"]}}, "run_times": ["r²SCAN+rVV10 relaxation of a bulk metal in the DFT code, 2 runs (1 to 2 atoms): 9 to 12 s each on 8 vCPUs (AMD EPYC).", "r²SCAN+rVV10 relaxation of a clean slab (8 atoms): 81 s on 16 vCPUs (AMD EPYC).", "r²SCAN+rVV10 relaxation of whole layers, with the search for lower states, in the DFT code, 11 runs (9 to 11 atoms): 183 to 759 s each on 8 vCPUs (AMD EPYC).", "r²SCAN+rVV10 relaxation of whole layers from a shifted start, with no symmetry, in the DFT code, 4 runs (9 to 11 atoms): 44 to 196 s each on 8 vCPUs (AMD EPYC).", "PBEsol relaxation of a bulk metal in the DFT code, 2 runs (1 to 2 atoms): 8 to 9 s each on 8 vCPUs (AMD EPYC).", "PBEsol relaxation of a clean slab (8 atoms): 12 s on 16 vCPUs (AMD EPYC).", "PBEsol relaxation of whole layers, with the search for lower states, in the DFT code, 4 runs (9 to 11 atoms): 83 to 282 s each on 8 vCPUs (AMD EPYC).", "PBEsol relaxation of whole layers from a shifted start, with no symmetry, in the DFT code, 4 runs (9 to 11 atoms): 35 to 224 s each on 8 vCPUs (AMD EPYC, Intel Xeon).", "rev-vdW-DF2 relaxation of a bulk metal in the DFT code, 2 runs (1 to 2 atoms): 9 to 12 s each on 8 vCPUs (AMD EPYC).", "rev-vdW-DF2 relaxation of a clean slab (8 atoms): 13 s on 16 vCPUs (AMD EPYC).", "rev-vdW-DF2 relaxation of whole layers, with the search for lower states, in the DFT code, 4 runs (9 to 11 atoms): 88 to 370 s each on 8 vCPUs (AMD EPYC).", "rev-vdW-DF2 relaxation of whole layers from a shifted start, with no symmetry, in the DFT code, 4 runs (9 to 11 atoms): 45 to 163 s each on 8 vCPUs (AMD EPYC).", "RPBE relaxation of a bulk metal in the DFT code, 2 runs (1 to 2 atoms): 7 to 9 s each on 8 vCPUs (AMD EPYC).", "RPBE relaxation of a clean slab (8 atoms): 15 s on 16 vCPUs (AMD EPYC).", "RPBE relaxation of whole layers, with the search for lower states, in the DFT code, 4 runs (9 to 11 atoms): 76 to 237 s each on 8 vCPUs (AMD EPYC).", "RPBE relaxation of whole layers from a shifted start, with no symmetry, in the DFT code, 4 runs (9 to 11 atoms): 34 to 151 s each on 8 vCPUs (AMD EPYC, Intel Xeon).", "r²SCAN+rVV10 single point of a clean slab, with the search for lower states, in the DFT code (8 atoms): 69 s on 16 vCPUs (AMD EPYC).", "r²SCAN+rVV10 states of a free atom in the DFT code (1 atoms): 146 s on 8 vCPUs (AMD EPYC).", "PBEsol single point of a clean slab, with the search for lower states, in the DFT code (8 atoms): 36 s on 16 vCPUs (AMD EPYC).", "PBEsol states of a free atom in the DFT code (1 atoms): 24 s on 8 vCPUs (AMD EPYC).", "rev-vdW-DF2 single point of a clean slab, with the search for lower states, in the DFT code (8 atoms): 37 s on 16 vCPUs (AMD EPYC).", "rev-vdW-DF2 states of a free atom in the DFT code (1 atoms): 72 s on 8 vCPUs (AMD EPYC).", "RPBE single point of a clean slab, with the search for lower states, in the DFT code (8 atoms): 39 s on 16 vCPUs (AMD EPYC).", "RPBE states of a free atom in the DFT code (1 atoms): 65 s on 8 vCPUs (AMD EPYC)."]}